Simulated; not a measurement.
{"film": "amorphous In–Ge oxide (In:Ge = 5:1)", "defect": "an oxygen vacancy", "series": "Oxygen vacancies in amorphous In–Ge oxide (In:Ge = 5:1), from site to site", "method": "Plane-wave PAW DFT in our DFT code, at the one k-point (¼, ¼, ¼) and at the film's own fixed lattice. r²SCAN found the structures, with the middle of a smooth cutoff at 330 eV in the searches and then at 540 eV. HSE06, DD-PBE0 and HISS are single points at those structures, at 510 eV. DD-PBE0 has 1/ε∞ = 0.26 of exact exchange, by the film's calculated ε∞, and HISS is a double range-separated hybrid. An even number of electrons was relaxed without spin, and then tested for a lower magnetic state in r²SCAN, but in the hybrids only at saddles with a narrow gap. \"HSE06, relaxed\" is no single point, but has each structure converged again in HSE06. At each charge DFT relaxed starting structures about the site, and for a full shell that stayed there a learned potential proposed more. The lowest form at the site was taken, which needn't be the lowest in the cell. Where hops were searched, it then settled, step by step, into any lower minimum that it reaches with its electrons kept, either over less than 0.2 eV or, if that minimum is no hop away, by a way no higher than its lowest hop. Values are for the settled form unless they say otherwise. A vacancy lies at that O site of the perfect film which is left over when all O are matched to those by the least movement, so it can move while trapped electrons stay on some of the same metals. An ionised one often settles at another site, and its main level then includes that move. Annealing, which wasn't done, would let an ionised one find lower sites and the glass close up further about it, and so raise its levels. Where no other start held two electrons, some moved metals or an O by 1 to 3 Å to make room for them, and how fast such a form arises is unknown. A hop moves an O or H by over 1.5 Å to another site, or changes what an H is bonded to. It keeps any trapped electrons at every minimum and saddle on its way, and in r²SCAN has a barrier back of at least 0.15 eV. Its barrier is r²SCAN's highest saddle over the start, with no zero-point energy or correction for images. Where it has several, those within 0.1 eV of that one were tested too, and some lower ones, as where its prefactor is large. Its rate adds the waiting time over any of them that lengthens the wait by a quarter or more in some method. An untested one may still be the slowest. A rate is along that one way, and counts no time in any minimum but the start. A hop's end may fall further. A single hop may be undone, so these aren't the activation energies of diffusion. Climbing-image nudged elastic bands (NEBs) ran towards the likeliest neighbouring minima. A saddle was sought at each hump, and any that converged was relaxed down both sides, until saddles, or NEBs with no hump, joined the two ends, or a few rounds had run. The lowest hops found are given, with each sort of end in turn. Rates are from harmonic transition-state theory with quantum modes and no thermal expansion, times Skodje and Truhlar's tunnelling factor for a parabolic barrier. A prefactor is one saddle's rate divided by exp(−barrier/kT), so it includes the zero-point energy, which the barrier leaves out. Every method's rate has r²SCAN's prefactor, in which any other mode within 15 cm⁻¹ of zero counts as 15. The modes are the whole cell's, at the lower cutoff. Structures and charges are r²SCAN's. A metal counts as bonded to O and to H within 2.65 and 2.45 Å for In and 2.35 and 2.1 Å for Ge. A bond to O is broken or made if it passes that by 0.15 Å on both sides. Coordinates are in Å from the O, the vacant site, the H or the middle of two H.", "film's_making": "The film is modelled by 6 cubic and periodic cells of 155 atoms, with no surface and no hydrogen of their own. They're fully oxidised (In at +3, Ge at +4), so no cation dopes them, and they have no carriers. A learned potential cooled each from a melt, at 30 K/ps from 1,900 to 700 K, at no pressure. Its cations began mixed at random, and cells so small can't show whether they would separate. 1 more of this film's cells was dropped for beginning to crystallise. r²SCAN relaxed the cells to zero pressure, though a cube keeps a shear stress, mostly of 1 to 2 GPa, and aged them: it put a vacancy (neutral, and +2) or a proton at each O, or a hydride beside each metal atom, relaxed, undid that and relaxed again, and kept forms that were over 0.04 eV lower with no O–O or metal–metal bond. A wider search can still find lower ones. A sputtered or ALD film isn't made so, and its structure may differ.", "known_errors": "A random sample of defects was repeated, across some tens of amorphous oxides of In or Sn with various other cations. At the same structures, 55 r²SCAN barriers differed in VASP by 0.04 eV (root mean square; 5% of their mean). Against the RPA at the same structures, 227 barriers differed by 14% of their mean in r²SCAN, 8% in HSE06, 7% in DD-PBE0 and 18% in HISS (root mean squares). On average r²SCAN's were 7% lower, and HISS's 7% higher. The following tests are of the same methods in amorphous In–Ga–Zn oxides, and not in this film. At 34 sites r²SCAN's search was repeated with twice the effort and another seed. Of their 50 lowest barriers, 37 stayed within 0.05 eV. The rest moved by a median of 24%, and three several-fold, mostly as the defect began in another form. At the full cutoff and with opposite finite differences, 12 hops' r²SCAN prefactors moved by 0.08 of a decade (root mean square; 20%), but the harmonic approximation itself wasn't tested. Converged again in cells eight times as large, in r²SCAN at the lower cutoff, 61 barriers moved by 0.10 eV (root mean square; 12% of their mean), and most where the defect rearranges the film widely. Nine more had saddles whose filled level lay over r²SCAN's conduction edge or within 0.3 eV of it, and at least four of those ionised. Even with their electrons kept at the defect, the nine fell by 25% on average (17% in HSE06 at those structures), and two by over 75%. ", "lab_check": "Nothing that this method gives for defects in this film has been checked against measurements. Against six measured amorphous oxides with Sn or Mg, HSE06's gaps were on average 31% too narrow, and HISS's and DD-PBE0's 12 and 15% off (root mean squares). What follows is of the same method in oxides of In, Ga and Zn alone. We found no measured barrier or rate that is known to be this defect's, so these values are unchecked. Models of films' anneals and transistors' drift that were built on like calculations have missed their tests against measurements.", "cell": {"atoms": "In50 Ge10 O95", "side_Å": 12.62, "film's_density_g/cm³": 6.45}, "site": "cell 1, site 65 (In4), an O that was chosen at random, apart from its cell's others", "charges": [{"charge": "+2", "start": {"vacant_O_site_in_the_perfect_film": {"its_metals_(and_how_many_O_each_has)": "In at 2.17 Å (6 O), In at 2.18 Å (5 O), In at 2.20 Å (5 O), In at 2.28 Å (6 O)", "Bader_charge_e": -1.29, "electron's_potential_energy_over_the_mean_at_O_eV": 0.15}}, "search": "11 relaxations at neighbouring places, 16 NEBs and 23 saddles", "hops": [{"hop": "the vacancy moves", "saddles_on_the_way": 2, "film's_change": {"furthest_move": "O by 1.92 Å", "move_over_0.5_Å": "3 O", "bonds_broken": "3 In–O", "bonds_made": "2 In–O"}, "saddle": {"its_unstable_mode_moves_most": "O", "moving_O's_metals": "In at 1.97 Å (4 O), In at 2.03 Å (5 O)", "atoms_within_3.5_Å_of_the_moving_O_xyz": "O 0.00 0.00 0.00; In 0.24 -1.12 -1.61; In 0.39 1.97 0.33; O -1.83 1.98 0.65; In -2.88 0.51 -0.51; O 2.18 -1.88 -1.16; O -2.73 -1.50 -0.07; O 2.63 1.87 -0.16; In 1.41 -1.06 2.84; In 3.34 -0.24 -0.10; O 1.11 2.51 2.16", "imaginary_wavenumber_cm⁻¹": 100}, "end": {"metals_about_the_emptied_site": "In4"}, "end_over_the_start_eV": {"r²SCAN": -0.05, "HSE06": -0.12, "DD-PBE0": -0.12, "HISS": -0.17, "HSE06, relaxed": -0.11}, "barrier_eV": {"r²SCAN": 0.21, "HSE06": 0.1, "DD-PBE0": 0.1, "HISS": 0.06, "HSE06, relaxed": 0.11}, "barrier's_range_across_methods": {"eV": 0.15, "percent_of_their_mean": 129}, "zero-point_change_eV": 0.02, "rates": {"100 °C": {"prefactor_THz": 1.3, "log10_of_the_rate_per_second": {"r²SCAN": 9.3, "HSE06": 10.7, "DD-PBE0": 10.7, "HSE06, relaxed": 10.6}, "range_in_decades": 1.4}, "250 °C": {"prefactor_THz": 1.4, "log10_of_the_rate_per_second": {"r²SCAN": 10.2, "HSE06": 11.2, "DD-PBE0": 11.2, "HSE06, relaxed": 11.1}, "range_in_decades": 1.0}, "400 °C": {"prefactor_THz": 1.5, "log10_of_the_rate_per_second": {"r²SCAN": 10.6}}}, "notes": ["No rate is given where the highest saddle counted, with its zero-point energy, is under 2kT, or where it would pass kT/h, as the theory then fails."]}, {"hop": "the vacancy moves", "saddles_on_the_way": 1, "film's_change": {"furthest_move": "O by 2.08 Å", "move_over_0.5_Å": "5 O and 1 In", "bonds_broken": "4 In–O", "bonds_made": "6 In–O"}, "saddle": {"its_unstable_mode_moves_most": "O", "moving_O's_metals": "In at 1.99 Å (5 O), In at 2.07 Å (6 O)", "atoms_within_3.5_Å_of_the_moving_O_xyz": "O 0.00 0.00 0.00; In -0.90 1.30 -1.21; In 0.40 -1.70 1.13; O 1.94 1.34 -1.39; In -0.28 1.37 2.44; O 0.91 -0.25 2.68; O 2.43 -1.52 0.47; O -1.67 2.14 1.15; In 2.43 -0.80 -1.54; O -1.52 -2.38 1.63; O -1.66 0.07 -2.87; In 2.50 2.23 0.62; O -3.04 1.34 -1.07", "imaginary_wavenumber_cm⁻¹": 144}, "end": {"metals_about_the_emptied_site": "In3"}, "end_over_the_start_eV": {"r²SCAN": -0.49, "HSE06": -0.54, "DD-PBE0": -0.54, "HISS": -0.58, "HSE06, relaxed": -0.54}, "barrier_eV": {"r²SCAN": 0.34, "HSE06": 0.28, "DD-PBE0": 0.28, "HISS": 0.25, "HSE06, relaxed": 0.29}, "barrier's_range_across_methods": {"eV": 0.09, "percent_of_their_mean": 31}, "zero-point_change_eV": 0.02, "rates": {"100 °C": {"prefactor_THz": 0.61, "log10_of_the_rate_per_second": {"r²SCAN": 7.2, "HSE06": 8.0, "DD-PBE0": 8.0, "HISS": 8.5, "HSE06, relaxed": 7.9}, "range_in_decades": 1.2}, "250 °C": {"prefactor_THz": 0.67, "log10_of_the_rate_per_second": {"r²SCAN": 8.6, "HSE06": 9.1, "DD-PBE0": 9.1, "HISS": 9.5, "HSE06, relaxed": 9.1}, "range_in_decades": 0.9}, "400 °C": {"prefactor_THz": 0.7, "log10_of_the_rate_per_second": {"r²SCAN": 9.3, "HSE06": 9.7, "DD-PBE0": 9.7, "HISS": 10.0, "HSE06, relaxed": 9.7}, "range_in_decades": 0.7}}}, {"hop": "the vacancy moves", "saddles_on_the_way": 2, "film's_change": {"furthest_move": "O by 2.53 Å", "move_over_0.5_Å": "4 O and 1 In", "bonds_broken": "5 In–O", "bonds_made": "4 In–O"}, "saddle": {"its_unstable_mode_moves_most": "O", "moving_O's_metals": "In at 2.03 Å (6 O), In at 2.06 Å (5 O)", "atoms_within_3.5_Å_of_the_moving_O_xyz": "O 0.00 0.00 0.00; In 1.09 -0.34 -1.68; In -0.91 -1.29 1.32; O 0.37 1.82 -1.76; In 0.88 2.57 0.69; O -0.48 0.28 2.75; In -1.83 1.76 -1.22; O -1.28 2.57 0.60; O -0.55 -2.98 0.06; O 3.26 0.11 -0.47; O -0.13 -2.02 -2.71; In 3.00 -0.27 1.70", "imaginary_wavenumber_cm⁻¹": 120}, "end": {"metals_about_the_emptied_site": "In4"}, "end_over_the_start_eV": {"r²SCAN": -0.27, "HSE06": -0.43, "DD-PBE0": -0.44, "HISS": -0.61, "HSE06, relaxed": -0.49}, "barrier_eV": {"r²SCAN": 0.5, "HSE06": 0.39, "DD-PBE0": 0.39, "HISS": 0.33, "HSE06, relaxed": 0.37}, "barrier's_range_across_methods": {"eV": 0.18, "percent_of_their_mean": 45}, "zero-point_change_eV": 0.02, "rates": {"100 °C": {"prefactor_THz": 1.7, "log10_of_the_rate_per_second": {"r²SCAN": 5.4, "HSE06": 7.0, "DD-PBE0": 7.0, "HISS": 7.8, "HSE06, relaxed": 7.2}, "range_in_decades": 2.4}, "250 °C": {"prefactor_THz": 2.0, "log10_of_the_rate_per_second": {"r²SCAN": 7.5, "HSE06": 8.5, "DD-PBE0": 8.6, "HISS": 9.2, "HSE06, relaxed": 8.7}, "range_in_decades": 1.7}, "400 °C": {"prefactor_THz": 2.2, "log10_of_the_rate_per_second": {"r²SCAN": 8.6, "HSE06": 9.4, "DD-PBE0": 9.4, "HISS": 9.9, "HSE06, relaxed": 9.6}, "range_in_decades": 1.3}}}]}, {"charge": "0", "start": {"vacant_O_site_in_the_perfect_film": {"its_metals_(and_how_many_O_each_has)": "In at 2.17 Å (6 O), In at 2.18 Å (5 O), In at 2.20 Å (5 O), In at 2.28 Å (6 O)", "Bader_charge_e": -1.29, "electron's_potential_energy_over_the_mean_at_O_eV": 0.15}, "trapped_electrons": {"of_the_highest_filled_level": "In with 3 O has 25% (and gains 0.82 e), In with 5 O has 7% (and gains 0.23 e)", "closest_of_those_metals": "In–In at 3.03 Å, against 3.69 in the perfect film"}}, "search": "12 relaxations at neighbouring places, 10 NEBs and 11 saddles", "ionising": "It can give electrons to the conduction band. In r²SCAN the lowest such way found has its top 0.12 eV over the start. That is only an upper bound, and has no rate, since the band lies well over its true edge at this k-point.", "hops": "None with a converged saddle and its electrons trapped all the way was found within about 3.5 eV, which doesn't show that there is none.", "notes": ["The search went on past any minimum in which its electrons stayed on the same two metals, or in the same lone pair of a Sn, Sb or Ge, and counted that as its own site."]}], "note_on_the_runs": "A run of rough relaxations has up to four, with the time of all and the steps of the longest.", "run_times": ["rough r²SCAN relaxations of a search, in our DFT code, 6 runs (154 atoms): 300 to 1,083 s each on 4 vCPUs (AMD EPYC, Intel Xeon).", "rough r²SCAN bands, with their saddles and descents, in our DFT code, 26 runs (154 atoms): 374 to 3,128 s each on 4 vCPUs (AMD EPYC, Intel Xeon).", "r²SCAN saddle search and single point, in our DFT code, 4 runs (154 atoms): 221 to 387 s each on 8 vCPUs (AMD EPYC, Intel Xeon).", "single points in HSE06, DD-PBE0, HISS, with the search for lower states, in our DFT code, 5 runs (154 atoms): 37 to 41 s each on one H100.", "HSE06 saddle search and single point, in our DFT code, 2 runs (154 atoms): 32 s each on one H100.", "r²SCAN relaxation and single point, in our DFT code, 3 runs (154 atoms): 368 to 404 s each on 8 vCPUs (Intel Xeon).", "HSE06 relaxation and single point, in our DFT code, 3 runs (154 atoms): 20 to 25 s each on one H100.", "the whole cell's rough r²SCAN force constants, by finite differences, in our DFT code, 5 runs (154 atoms): 153 to 178 s each on one H100.", "single points in HSE06, DD-PBE0, HISS, with the search for lower states, in our DFT code (154 atoms): 635 s on 16 vCPUs (AMD EPYC).", "HSE06 saddle search and single point, in our DFT code (154 atoms): 1,008 s on 16 vCPUs (Intel Xeon).", "single points in r²SCAN, HSE06, DD-PBE0, HISS, with the search for lower states, in our DFT code, 2 runs (154 atoms): 41 to 94 s each on one H100."]}